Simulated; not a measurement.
{"material": "P4/mmm TiAl(101) on P-1 In₄Sn₃O₁₂(001)", "family": "metals on semiconductors and insulators", "design": {"substrate": "In4Sn3O12", "film": "TiAl", "fit": 1}, "method": "One abrupt interface between two stoichiometric slabs in vacuum, at 0 K, with the film strained to the substrate. Indices are on the axes of each space group's standard setting. Each crystal was relaxed beforehand in r²SCAN+rVV10 in VASP. The learned potential PET-MAD ranked its faces and endings, and with D3 chose the arrangement, and but for magnetic metals and some other magnets set the film's thinning and inner displacements and each slab's far face, which DFT holds as they are. r²SCAN+rVV10 in our DFT code (PAW, 480 eV, dipole correction) relaxed up to 6 Å on each side of the interface, and the same atoms of each slab alone, for up to three pairs of endings. The values are those of the pair with the highest work of separation less the cost of its two cuts, which is the potential's less what the bare slabs gain in DFT. Band edges are those of the unstrained bulk crystals in HSE06, plus any spin–orbit shift from r²SCAN in VASP, lined up by the atoms' potentials in each slab's middle, and followed to the interface along any field there.", "check_against_measurements": {"summary": "The barriers were compared with published measurements on 249 pairs, whatever face was measured and with a pair's two barriers related by its measured gap, and were 0.45 eV off for electrons and 0.53 for holes (root mean square), with the largest misses on wide gaps. Their differences between two substrates under one metal beat predicting none, though for electrons only narrowly without the gaps of over 5 eV, but those between two metals on one substrate didn't: they were 0.44 eV off against 0.38, though 70% of those measured at 0.2 eV or more had the right sign. The works were compared with those of 62 pairs, mostly from liquid drops on ceramics or glass and then raised by 28% (the median by which the solid metals' calculated surface energies exceed their liquids' measured surface tensions), and were 0.76 J/m² too high on average, most of all on nitrides, SiC and diamond, and their differences were worse than predicting none (1.04 against 0.54 J/m²). The dipole is unchecked. Where two metals' barriers were calculated to differ by 0.65 eV or more, the measured difference was typically a third of that, so a ranking of metals is the calculation's, and may not hold in real contacts. The 25 electron barriers that were calculated at 0.6 eV or less, with 1.5 eV or more for holes, were 0.5 eV too low on average. About a fifth of the library was added after this comparison: most of its magnets, ordered alloys and semimetals, every crystal of over 24 atoms, and those with Pr, Nd or a noble gas. Eleven electron barriers with those metals, seven of them Cr's, were then 0.77 eV off, or 0.43 without Cr on BN, which was 2.2 eV too low. Three more were stopped unfinished.", "properties": {"electron barrier": {"bar": "missed, with an error in a change of substrate of 0.63 eV, against a bar of 0.40 and 1.31 for predicting no change", "least_change_taken_as_resolved": "0.65 eV"}, "hole barrier": {"bar": "missed, with an error in a change of substrate of 0.80 eV, against a bar of 0.40 and 1.71 for predicting no change", "least_change_taken_as_resolved": "0.8 eV"}}, "failed": {"a barrier's change between two metals on one substrate": "an error of 0.44 eV, against a bar of 0.40 and 0.38 for predicting no change", "work of separation": "an error in a change of 1.04 J/m², against a bar of 0.45 and 0.54 for predicting no change"}}, "known_limit": "Against measurements of liquid metals on crystals with a gap, this method's works of separation did worse than predicting no change. They are those of ideal, clean faces, and can be many times the measured ones, above all on diamond, SiC and nitrides.", "warnings": ["Only those faces of In₄Sn₃O₁₂ that have small cells were tried, so it may have one of lower energy.", "In₄Sn₃O₁₂ is an ordered cell, which stands for a crystal whose mixed atoms are usually disordered.", "Nothing tests how far the two crystals would react in time, or whether this interface could be grown. Other faces, endings or oxygen contents can give very different values."], "caution": "Some of these results are doubtful; see the notes after them.", "substrate": {"formula": "In4Sn3O12", "space_group": "P-1", "lattice_lengths_A": [6.178, 6.266, 12.492], "face": "(001)", "cells_in_the_ending": 1, "outer_planes_before_relaxing": "InO₂, SnO at 0.7 Å, O at 1.5 Å, InO at 1.9 Å", "on_the_relaxed_bare_face": "each element's outermost atom lies at a depth of 0.0 Å for O, 0.4 Å for In and 1.2 Å for Sn", "hse06_gap_eV": 2.78, "r2scan_rvv10_gap_without_spin_orbit_coupling_eV": 1.78, "spin_orbit_coupling_included": true, "bare_ionisation_energy_eV": 8.27, "bare_electron_affinity_eV": 5.49}, "film": {"formula": "TiAl", "space_group": "P4/mmm", "lattice_lengths_A": [2.806, 2.806, 4.061], "face": "(101)", "cells_in_the_ending": 1, "outer_planes_before_relaxing": "TiAl, TiAl at 2.3 Å", "on_the_relaxed_bare_face": "each element's outermost atom lies at a depth of 0.0 Å for Al and 0.2 Å for Ti", "note": "The lattice lengths are the unstrained crystal's, and the bare levels the strained film's.", "bare_work_function_eV": 4.47}, "fit": "6 cells of TiAl(101) on 2 of In₄Sn₃O₁₂(001), with [010] along [110], in 76.4 Å² and 212 atoms; the film is strained by −3.4% and −4.8% in the plane and +1.8% along its normal", "values": {"electron_barrier_eV": -0.59, "hole_barrier_eV": 3.37, "work_of_separation_J_per_m2": 3.69, "shortest_distance_across_A": 1.75, "interface_dipole_eV": -0.42}, "standard_errors": {"work_of_separation_J_per_m2": 0.12, "electron_barrier_eV": 0.6, "hole_barrier_eV": 0.6, "interface_dipole_eV": 0.61, "shortest_distance_across_A": 0.01}, "definitions": {"electron_barrier_eV": "The substrate's conduction edge less the Fermi level.", "hole_barrier_eV": "The Fermi level less the substrate's valence edge.", "work_of_separation_J_per_m2": "The energy to part the interface into two relaxed slabs, with the film still strained.", "shortest_distance_across_A": "The shortest distance between an atom of the substrate and one of the film.", "interface_dipole_eV": "How far joining raises the film's levels against the substrate's, from where a common vacuum level puts them.", "standard_errors": "Rough allowances for tied endings, a field in a slab, charge in r²SCAN's bands or a semimetal's gap on the k-mesh. They aren't statistical, and leave out the method's own error."}, "search": ["the learned potential PET-MAD, with D3's dispersion, relaxed 48 placings of 3 pairs of endings, and has a work of separation of 3.72 J/m² for this one", "In₄Sn₃O₁₂ ends, before relaxing and in one cell of its face, in InO₂, SnO at 0.7 Å, O at 1.5 Å, InO at 1.9 Å", "TiAl ends, before relaxing and in one cell of its face, in TiAl, TiAl at 2.3 Å", "TiAl's (101) is (111) on the fcc-like axes that are often used for it"], "other_endings": ["in the same DFT with In₄Sn₃O₁₂ ending in SnO₂, InO at 0.6 Å, O at 1.4 Å, InO at 1.9 Å, which ranks 0.12 J/m² behind: electron barrier −0.81 eV, hole barrier 3.59 eV, dipole −0.11 eV and work of separation 3.44 J/m², with a bare ionisation energy of 8.17 eV for In₄Sn₃O₁₂ and Ti–O nearest across (its joined cell's furthest atom, of O, moved 2.10 Å; less sure, for charge in r²SCAN's own bands, a negative barrier, a rearranged joined cell and the start of a reaction or of mixing)", "in the same DFT with In₄Sn₃O₁₂ ending in InO, O at 0.5 Å, SnO at 1.3 Å, InO₂ at 1.9 Å (the cut goes through a plane of InO₂, and leaves it partly filled, with InO), which ranks 0.71 J/m² behind: electron barrier −0.52 eV, hole barrier 3.30 eV, dipole −0.73 eV and work of separation 2.96 J/m², with a bare ionisation energy of 8.51 eV for In₄Sn₃O₁₂ and Al–O nearest across (its joined cell's furthest atom, of O, moved 2.02 Å; less sure, for charge in r²SCAN's own bands, a negative barrier, a rearranged joined cell and the start of a reaction or of mixing)", "another pair of endings ties with the first, in this ranking or in the potential's alone, so its values could have come first"], "bonding": "shortest distance across 1.75 Å (Ti–O, the film's atom first); contacts within 1.17 times their covalent radii and 0.7 Å of both atoms' shortest: Ti–O 13.1 per nm² at 1.75–2.01 Å, Al–O 5.2 per nm² at 1.84–1.91 Å, Al–Sn 1.3 per nm² at 3.01 Å", "structure": {"cell_A": [[5.167, 6.184, 0.0], [-7.189, 6.184, 0.0], [0.0, 0.0, 50.4]], "symbols": "O O In Sn O O In O O Sn O O In O In O Sn O O O O Sn O In O In O O Sn O O In O O Sn In O O O O In Sn O O In O O Sn O O In O In O Sn O O O O Sn O In O In O O Sn O O In O O Sn In O O O O In Sn O O In O O Sn O O In O In O Sn O O O O Sn O In O In O O Sn O O In O O Sn In O O O O In Sn O O In O O Sn O O In O In O Sn O O O O Sn O In O In O O Sn O O In O O Sn In O O Ti Al Ti Al Ti Al Ti Al Ti Al Ti Al Ti Al Ti Al Ti Al Ti Al Ti Al Ti Al Ti Al Ti Al Ti Al Ti Al Ti Al Ti Al Ti Al Ti Al Ti Al Ti Al Ti Al Ti Al Ti Al Ti Al Ti Al Ti Al Ti Al Ti Al", "substrate_atoms": 152, "positions_from_the_learned_potential_A": [[-2.74, 11.33, 7.68], [-5.38, 6.7, 7.94], [2.72, 6.0, 8.07], [1.92, 2.3, 8.86], [-3.28, 8.29, 8.49], [1.47, 4.24, 9.01], [-0.52, 5.46, 9.3], [0.37, 1.51, 9.88], [3.3, 6.16, 10.15], [-2.54, 8.14, 10.4], [-2.2, 10.11, 10.75], [-4.52, 8.65, 10.86], [2.34, 4.61, 11.16], [0.51, 5.73, 11.37], [-5.87, 7.65, 12.22], [-1.85, 7.93, 12.33], [-0.62, 4.43, 12.69], [3.56, 5.1, 12.81], [1.22, 3.58, 12.86], [-4.33, 7.72, 13.81], [-6.66, 6.21, 13.86], [-2.49, 6.87, 13.96], [-2.26, 9.63, 14.41], [2.75, 3.62, 14.47], [2.53, 5.56, 15.24], [-5.51, 6.76, 15.55], [1.41, 2.71, 15.82], [-1.88, 7.4, 15.89], [-0.5, 3.19, 16.33], [-0.28, 5.2, 16.7], [-3.45, 9.75, 16.95], [3.54, 5.77, 17.14], [-4.48, 7.01, 17.46], [0.32, 2.93, 18.21], [-4.79, 8.86, 18.27], [0.42, 5.59, 18.75], [2.31, 4.69, 18.92], [-1.66, 6.21, 18.93], [-5.54, 7.51, 19.82], [-3.33, 9.03, 19.83], [-1.44, 8.13, 20.0], [3.76, 4.86, 20.48], [-0.33, 4.61, 20.54], [-2.72, 6.71, 21.29], [-4.57, 7.95, 21.61], [2.43, 3.97, 21.8], [0.27, 2.34, 22.05], [0.49, 4.35, 22.42], [-5.32, 6.32, 22.86], [-2.43, 11.01, 22.93], [-1.69, 6.97, 23.2], [-3.55, 8.16, 23.51], [-3.77, 10.1, 24.28], [1.24, 4.09, 24.34], [-4.7, 6.85, 24.79], [0.48, 1.33, 24.89], [3.3, 6.0, 24.94], [-2.24, 10.17, 25.99], [-4.56, 8.6, 25.95], [0.57, 3.08, 25.95], [0.8, 5.97, 26.55], [4.81, 6.07, 26.54], [-1.52, 7.96, 27.34], [-3.35, 9.13, 27.61], [3.53, 5.11, 28.12], [1.21, 3.65, 27.8], [1.54, 5.57, 28.38], [-4.34, 7.72, 28.93], [-0.29, 6.04, 29.2], [0.7, 2.09, 29.12], [-2.15, 9.33, 29.6], [1.81, 4.46, 30.17], [-2.72, 11.27, 30.21], [-3.14, 7.77, 30.78], [-0.19, 7.58, 32.06], [1.81, 2.32, 32.02], [-1.73, 5.15, 7.68], [0.8, 6.7, 7.94], [-3.46, 6.0, 8.07], [0.91, 8.49, 8.86], [-2.27, 2.1, 8.49], [-4.71, 4.24, 9.01], [-1.53, 11.65, 9.3], [-0.64, 7.69, 9.88], [-2.88, 6.16, 10.15], [-1.52, 1.96, 10.4], [-1.19, 3.92, 10.75], [1.66, 8.65, 10.86], [-3.84, 4.61, 11.16], [-5.67, 5.73, 11.37], [0.3, 7.65, 12.22], [-0.84, 1.75, 12.33], [-1.63, 10.61, 12.69], [-2.62, 5.1, 12.81], [0.21, 9.77, 12.86], [1.85, 7.72, 13.81], [-0.49, 6.21, 13.86], [3.68, 6.87, 13.96], [-1.25, 3.45, 14.41], [-3.43, 3.62, 14.47], [-3.65, 5.56, 15.24], [0.67, 6.76, 15.55], [0.4, 8.9, 15.82], [-0.87, 1.21, 15.89], [-1.51, 9.38, 16.33], [-1.29, 11.39, 16.7], [-2.44, 3.56, 16.95], [-2.63, 5.77, 17.14], [1.7, 7.01, 17.46], [-0.7, 9.11, 18.21], [1.39, 8.86, 18.27], [-5.76, 5.59, 18.75], [-3.87, 4.69, 18.92], [4.52, 6.21, 18.93], [0.64, 7.51, 19.82], [-2.32, 2.85, 19.83], [-0.43, 1.95, 20.0], [-2.41, 4.86, 20.48], [-1.34, 10.79, 20.54], [3.46, 6.71, 21.29], [1.61, 7.95, 21.61], [-3.75, 3.97, 21.8], [-0.74, 8.52, 22.05], [-0.52, 10.53, 22.42], [0.86, 6.32, 22.86], [-1.42, 4.83, 22.93], [-0.68, 0.78, 23.2], [2.63, 8.16, 23.51], [-2.76, 3.92, 24.28], [0.23, 10.27, 24.34], [1.47, 6.85, 24.79], [-0.53, 7.51, 24.89], [-2.87, 6.0, 24.94], [-1.25, 3.98, 25.93], [1.61, 8.63, 25.99], [-0.39, 9.28, 26.0], [-5.36, 5.93, 26.53], [-1.39, 6.05, 26.5], [-0.59, 1.8, 27.34], [-2.37, 3.04, 27.68], [-2.68, 5.14, 27.97], [0.23, 9.84, 27.96], [-4.59, 5.64, 28.39], [1.82, 7.63, 28.93], [-6.51, 6.14, 29.06], [-0.34, 8.21, 29.16], [-1.12, 3.04, 29.76], [-4.28, 5.33, 30.38], [-0.93, 4.9, 30.78], [2.85, 7.66, 30.85], [0.12, 0.36, 32.19], [-3.45, 3.23, 32.02], [1.17, 8.12, 42.56], [2.09, 5.56, 42.72], [3.58, 6.08, 40.25], [0.92, 6.6, 40.26], [2.4, 7.12, 37.92], [-0.26, 7.64, 37.92], [1.23, 8.13, 35.57], [2.15, 5.57, 35.54], [3.61, 6.06, 33.12], [0.95, 6.55, 33.2], [-2.43, 11.21, 42.56], [-1.5, 8.65, 42.72], [-0.02, 9.18, 40.25], [-2.68, 9.69, 40.26], [-1.19, 10.21, 37.92], [3.34, 4.54, 37.92], [-2.36, 11.25, 35.59], [-1.45, 8.68, 35.53], [0.08, 9.14, 33.2], [-2.62, 9.69, 33.26], [-0.56, 6.06, 42.56], [0.37, 3.5, 42.72], [1.85, 4.02, 40.25], [-0.81, 4.54, 40.26], [0.68, 5.06, 37.92], [-1.98, 5.57, 37.92], [-0.52, 6.13, 35.62], [0.44, 3.51, 35.63], [1.79, 4.2, 31.94], [-0.61, 4.5, 33.42], [-4.15, 9.15, 42.56], [-3.22, 6.59, 42.72], [-1.74, 7.11, 40.25], [-4.4, 7.63, 40.26], [-2.91, 8.15, 37.92], [1.62, 2.48, 37.92], [-4.11, 9.2, 35.54], [-3.16, 6.62, 35.59], [-1.76, 7.07, 33.17], [-4.35, 7.59, 33.35], [-2.28, 4.0, 42.56], [-1.35, 1.44, 42.72], [0.13, 1.96, 40.25], [-2.53, 2.47, 40.26], [-1.04, 3.0, 37.92], [-3.7, 3.51, 37.92], [-2.22, 4.08, 35.57], [-1.28, 1.44, 35.58], [0.27, 1.95, 33.27], [-2.41, 2.51, 33.41], [-5.87, 7.09, 42.56], [-4.94, 4.53, 42.72], [-3.46, 5.05, 40.25], [-6.12, 5.57, 40.26], [-4.64, 6.09, 37.92], [-0.11, 0.42, 37.92], [-5.83, 7.14, 35.63], [-4.87, 4.53, 35.57], [-3.56, 5.13, 31.96], [-6.0, 5.5, 33.27]], "relaxed_positions_A": [[-2.74, 11.33, 7.68], [-5.38, 6.7, 7.94], [2.72, 6.0, 8.07], [1.92, 2.3, 8.86], [-3.28, 8.29, 8.49], [1.47, 4.24, 9.01], [-0.52, 5.46, 9.3], [0.37, 1.51, 9.88], [3.3, 6.16, 10.15], [-2.54, 8.14, 10.4], [-2.2, 10.11, 10.75], [-4.52, 8.65, 10.86], [2.34, 4.61, 11.16], [0.51, 5.73, 11.37], [-5.87, 7.65, 12.22], [-1.85, 7.93, 12.33], [-0.62, 4.43, 12.69], [3.56, 5.1, 12.81], [1.22, 3.58, 12.86], [-4.33, 7.72, 13.81], [-6.66, 6.21, 13.86], [-2.49, 6.87, 13.96], [-2.26, 9.63, 14.41], [2.75, 3.62, 14.47], [2.53, 5.56, 15.24], [-5.51, 6.76, 15.55], [1.41, 2.71, 15.82], [-1.88, 7.4, 15.89], [-0.5, 3.19, 16.33], [-0.28, 5.2, 16.7], [-3.45, 9.75, 16.95], [3.54, 5.77, 17.14], [-4.48, 7.01, 17.46], [0.32, 2.93, 18.21], [-4.79, 8.86, 18.27], [0.42, 5.59, 18.75], [2.31, 4.69, 18.92], [-1.66, 6.21, 18.93], [-5.54, 7.51, 19.82], [-3.33, 9.03, 19.83], [-1.44, 8.13, 20.0], [3.76, 4.86, 20.48], [-0.33, 4.61, 20.54], [-2.72, 6.71, 21.29], [-4.57, 7.95, 21.61], [2.43, 3.97, 21.8], [0.27, 2.34, 22.05], [0.49, 4.35, 22.42], [-5.32, 6.32, 22.86], [-2.43, 11.01, 22.93], [-1.69, 6.97, 23.2], [-3.55, 8.16, 23.51], [-3.77, 10.1, 24.28], [1.24, 4.09, 24.34], [-4.7, 6.85, 24.79], [0.48, 1.33, 24.89], [3.3, 6.0, 24.94], [-2.28, 10.19, 25.96], [-4.54, 8.62, 25.91], [0.6, 3.09, 25.98], [0.83, 5.83, 26.42], [4.81, 6.07, 26.54], [-1.61, 7.97, 27.31], [-3.43, 9.17, 27.64], [3.47, 5.27, 28.12], [1.37, 3.6, 27.84], [1.51, 5.6, 28.31], [-4.31, 7.61, 28.92], [-0.43, 5.87, 28.73], [0.76, 2.02, 29.15], [-2.56, 9.55, 29.56], [1.28, 4.72, 30.31], [-2.85, 11.41, 30.25], [-2.85, 7.72, 30.71], [-0.03, 7.55, 32.26], [1.88, 2.37, 31.99], [-1.73, 5.15, 7.68], [0.8, 6.7, 7.94], [-3.46, 6.0, 8.07], [0.91, 8.49, 8.86], [-2.27, 2.1, 8.49], [-4.71, 4.24, 9.01], [-1.53, 11.65, 9.3], [-0.64, 7.69, 9.88], [-2.88, 6.16, 10.15], [-1.52, 1.96, 10.4], [-1.19, 3.92, 10.75], [1.66, 8.65, 10.86], [-3.84, 4.61, 11.16], [-5.67, 5.73, 11.37], [0.3, 7.65, 12.22], [-0.84, 1.75, 12.33], [-1.63, 10.61, 12.69], [-2.62, 5.1, 12.81], [0.21, 9.77, 12.86], [1.85, 7.72, 13.81], [-0.49, 6.21, 13.86], [3.68, 6.87, 13.96], [-1.25, 3.45, 14.41], [-3.43, 3.62, 14.47], [-3.65, 5.56, 15.24], [0.67, 6.76, 15.55], [0.4, 8.9, 15.82], [-0.87, 1.21, 15.89], [-1.51, 9.38, 16.33], [-1.29, 11.39, 16.7], [-2.44, 3.56, 16.95], [-2.63, 5.77, 17.14], [1.7, 7.01, 17.46], [-0.7, 9.11, 18.21], [1.39, 8.86, 18.27], [-5.76, 5.59, 18.75], [-3.87, 4.69, 18.92], [4.52, 6.21, 18.93], [0.64, 7.51, 19.82], [-2.32, 2.85, 19.83], [-0.43, 1.95, 20.0], [-2.41, 4.86, 20.48], [-1.34, 10.79, 20.54], [3.46, 6.71, 21.29], [1.61, 7.95, 21.61], [-3.75, 3.97, 21.8], [-0.74, 8.52, 22.05], [-0.52, 10.53, 22.42], [0.86, 6.32, 22.86], [-1.42, 4.83, 22.93], [-0.68, 0.78, 23.2], [2.63, 8.16, 23.51], [-2.76, 3.92, 24.28], [0.23, 10.27, 24.34], [1.47, 6.85, 24.79], [-0.53, 7.51, 24.89], [-2.87, 6.0, 24.94], [-1.23, 3.95, 25.91], [1.6, 8.59, 25.99], [-0.44, 9.26, 26.03], [-5.37, 5.96, 26.55], [-1.4, 6.01, 26.61], [-0.5, 1.81, 27.32], [-2.35, 2.94, 27.66], [-2.77, 5.0, 27.92], [0.08, 9.85, 27.95], [-4.63, 5.58, 28.44], [1.79, 7.6, 28.88], [-6.54, 6.08, 29.15], [-0.46, 8.23, 29.26], [-1.08, 2.93, 29.71], [-4.2, 5.31, 30.42], [-0.95, 4.89, 30.46], [2.75, 7.73, 30.83], [0.27, 0.36, 32.18], [-3.34, 3.22, 32.08], [1.37, 8.1, 42.64], [2.29, 5.54, 42.79], [3.78, 6.06, 40.32], [1.12, 6.57, 40.33], [2.6, 7.1, 37.99], [-0.06, 7.61, 37.99], [1.44, 8.11, 35.63], [2.35, 5.55, 35.61], [3.73, 6.11, 33.08], [1.1, 6.56, 33.34], [-2.23, 11.19, 42.64], [-1.3, 8.63, 42.79], [0.18, 9.15, 40.32], [-2.48, 9.67, 40.33], [-0.99, 10.19, 37.99], [3.54, 4.52, 37.99], [-2.16, 11.24, 35.62], [-1.27, 8.67, 35.59], [0.22, 9.17, 33.26], [-2.47, 9.72, 33.32], [-0.35, 6.04, 42.64], [0.57, 3.48, 42.79], [2.05, 4.0, 40.32], [-0.6, 4.51, 40.33], [0.88, 5.04, 37.99], [-1.78, 5.55, 37.99], [-0.34, 6.12, 35.72], [0.63, 3.52, 35.63], [1.89, 4.24, 32.0], [-0.51, 4.54, 33.41], [-3.95, 9.13, 42.64], [-3.02, 6.57, 42.79], [-1.54, 7.09, 40.32], [-4.2, 7.6, 40.33], [-2.71, 8.13, 37.99], [1.82, 2.46, 37.99], [-3.92, 9.17, 35.59], [-2.98, 6.6, 35.64], [-1.62, 7.1, 33.28], [-4.22, 7.66, 33.28], [-2.08, 3.98, 42.64], [-1.15, 1.41, 42.79], [0.33, 1.94, 40.32], [-2.33, 2.45, 40.33], [-0.84, 2.97, 37.99], [-3.5, 3.49, 37.99], [-2.03, 4.05, 35.63], [-1.1, 1.43, 35.61], [0.39, 1.97, 33.28], [-2.28, 2.53, 33.44], [-5.67, 7.07, 42.64], [-4.74, 4.51, 42.79], [-3.26, 5.03, 40.32], [-5.92, 5.54, 40.33], [-4.44, 6.07, 37.99], [0.09, 0.4, 37.99], [-5.64, 7.14, 35.68], [-4.68, 4.53, 35.64], [-3.38, 5.14, 31.96], [-5.82, 5.55, 33.28]], "largest_force_eV_per_A": 0.204}, "notes_on_the_results": {"warnings": ["The Fermi level has reached r²SCAN's own conduction band, whose carriers hold it back, so the barriers are less sure. The edges are read just behind the relaxed atoms.", "A negative barrier's size isn't reliable, since the edges were corrected after the charge had settled, and the k-mesh misses the band's extremum. It means that there is little or no barrier, and that the other is about the gap.", "The joined cell has rearranged, moving an atom of O in In₄Sn₃O₁₂ by 2.2 Å and an atom of Ti in TiAl by 1.4 Å, and another search could end elsewhere.", "The crystals have begun to react or mix, and the values include that. These atoms have lost at least half of their shortest bonds to their own crystal, and are bonded to the other: 1 In of In₄Sn₃O₁₂ (from O to Ti), 1 O of In₄Sn₃O₁₂ (from Sn to Al), 1 O of In₄Sn₃O₁₂ (from In to Ti), 1 O of In₄Sn₃O₁₂ (from Sn to Ti) and 2 O of In₄Sn₃O₁₂ (from In to Al)."]}, "run_times": ["structure search with the learned potential PET-MAD and D3 (212 atoms): 1,175 s on 16 vCPUs (AMD EPYC).", "r²SCAN+rVV10 potentials and edges of a bulk crystal in our DFT code (38 atoms): 14 s on 16 vCPUs (AMD EPYC).", "HSE06 band edges of a bulk crystal in our DFT code (38 atoms): 17 s on 60 vCPUs (AMD EPYC).", "r²SCAN+rVV10 relaxation of a slab in our DFT code, 7 runs (60 to 212 atoms): 28 to 1,306 s each on 16 vCPUs (AMD EPYC, Intel Xeon).", "r²SCAN+rVV10 single point of a slab in our DFT code, 3 runs (212 atoms): 252 to 279 s each on 60 vCPUs (Intel Xeon).", "r²SCAN+rVV10 single point of a slab in our DFT code, 4 runs (60 to 152 atoms): 27 to 272 s each on 16 vCPUs (AMD EPYC, Intel Xeon)."]}